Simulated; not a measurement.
{"material": "I-42d SiO₂(100) on F-43m TiNiSn(110)", "family": "junctions of semiconductors and insulators", "design": {"substrate": "TiNiSn", "film": "SiO2 I-42d", "fit": 1}, "method": "One abrupt interface between two stoichiometric slabs in vacuum, at 0 K, with the film strained to the substrate. Indices are on the axes of each space group's standard setting. Each crystal was relaxed beforehand in r²SCAN+rVV10 in VASP. The learned potential PET-MAD ranked its faces and endings, and with D3 chose the arrangement, and but for magnetic metals and some other magnets set the film's thinning and inner displacements and each slab's far face, which DFT holds as they are. r²SCAN+rVV10 in our DFT code (PAW, 480 eV, dipole correction) relaxed up to 6 Å on each side of the interface, and the same atoms of each slab alone, for up to three pairs of endings. The values are those of the pair with the highest work of separation less the cost of its two cuts, which is the potential's less what the bare slabs gain in DFT. That pair's bare film is then compared, by its shape, with a table, made once beforehand, of the substrates that this library's calculations relaxed for the same cut of its face. Here the most like of them lies clearly above the lowest in a cell that tiles this one, of those with no more paired anions. So the film is also started from that lowest slab, strained to fit, and relaxed and run in the same way as the search's. It ends 1.04 J/m² lower, so the work of separation, the film's bare levels and the dipole are that film's. The field that carries the film's band edges to the interface in the joined cell is still fitted with the search's own film. Band edges are those of the unstrained bulk crystals in HSE06, plus any spin–orbit shift, lined up by the atoms' potentials in each slab's middle, and followed to the interface along any field there. The spin–orbit shifts of TiNiSn are from r²SCAN in VASP.", "check_against_measurements": {"summary": "The valence offsets were compared with published measurements on 103 pairs, whatever face was measured, and the conduction offsets on 40, many of them derived from measured gaps. They were 0.91 and 0.93 eV off (root mean square). Half of the valence offsets were within 0.38 eV, but 19 missed by over 1 eV, and the worst by 3.9 eV. Sorted afterwards, those with a face that is said to be made neutral by a partly filled plane, or with a warning of a field, did no better than predicting no change, and those with a gap of over 6 eV were about 1.2 eV off. The work and the dipole are unchecked. About a fifth of the library was added after this comparison: most of its magnets, ordered alloys and semimetals, every crystal of over 24 atoms, and those with Pr, Nd or a noble gas.", "properties": {"valence offset": {"bar": "missed, with a mean error in a change of 0.92 eV, against a bar of 0.35 and 1.76 for predicting no change", "least_change_taken_as_resolved": "0.95 eV"}, "conduction offset": {"bar": "missed, with a mean error in a change of 0.70 eV, against a bar of 0.35 and 1.42 for predicting no change", "least_change_taken_as_resolved": "0.95 eV"}}}, "known_limit": "Our DFT code often warns that a k-mesh, which is shifted off Γ, lacks the crystal's symmetry. For 107 bulk crystals with that warning, the HSE06 gaps were within 0.1 eV of VASP's. Its effect on the slabs is untested.", "warnings": ["Nothing tests how far the two crystals would react in time, or whether this interface could be grown. Other faces, endings or oxygen contents can give very different values."], "caution": "Some of these results are doubtful; see the notes after them.", "substrate": {"formula": "TiNiSn", "space_group": "F-43m", "lattice_lengths_A": [5.893, 5.893, 5.893], "face": "(110)", "cells_in_the_ending": 1, "outer_planes_before_relaxing": "TiNiSn, TiNiSn at 2.1 Å", "on_the_relaxed_bare_face": "each element's outermost atom lies at a depth of 0.0 Å for Sn, 0.3 Å for Ti and 0.3 Å for Ni", "hse06_gap_eV": 0.6, "r2scan_rvv10_gap_without_spin_orbit_coupling_eV": 0.54, "spin_orbit_coupling_included": true, "bare_ionisation_energy_eV": 4.87, "bare_electron_affinity_eV": 4.27}, "film": {"formula": "SiO2", "space_group": "I-42d", "lattice_lengths_A": [4.886, 4.886, 7.298], "face": "(100)", "cells_in_the_ending": 1, "outer_planes_before_relaxing": "O, O at 0.7 Å, Si₂ at 1.2 Å, O at 1.7 Å (the cut goes through a plane of O₂, and leaves it partly filled, with O)", "on_the_relaxed_bare_face": "each element's outermost atom lies at a depth of 0.0 Å for O and 1.1 Å for Si", "note": "The lattice lengths are the unstrained crystal's, and the bare levels the strained film's.", "hse06_gap_eV": 7.83, "r2scan_rvv10_gap_without_spin_orbit_coupling_eV": 6.53, "spin_orbit_coupling_included": false, "bare_ionisation_energy_eV": 9.72, "bare_electron_affinity_eV": 1.9}, "fit": "2 cells of SiO₂(100) on 3 of TiNiSn(110), with [001] along [1-1-2], in 73.7 Å² and 195 atoms; the film is strained by +4.5% and −1.1% in the plane and +1.2% along its normal", "values": {"valence_offset_eV": -4.23, "conduction_offset_eV": 3.0, "work_of_separation_J_per_m2": 1.41, "shortest_distance_across_A": 1.85, "interface_dipole_eV": 0.63, "alignment": "straddling (type I), with the lower conduction edge in TiNiSn and the higher valence edge in TiNiSn"}, "standard_errors": {}, "definitions": {"valence_offset_eV": "The film's valence edge less the substrate's.", "conduction_offset_eV": "The film's conduction edge less the substrate's.", "work_of_separation_J_per_m2": "The energy to part the interface into two relaxed slabs, with the film still strained.", "shortest_distance_across_A": "The shortest distance between an atom of the substrate and one of the film.", "interface_dipole_eV": "How far joining raises the film's levels against the substrate's, from where a common vacuum level puts them."}, "search": ["the learned potential PET-MAD, with D3's dispersion, relaxed 32 placings, and has a work of separation of 2.43 J/m² for this one, against its own bare slabs", "TiNiSn ends, before relaxing and in one cell of its face, in TiNiSn, TiNiSn at 2.1 Å", "SiO₂ ends, before relaxing and in one cell of its face, in O, O at 0.7 Å, Si₂ at 1.2 Å, O at 1.7 Å (the cut goes through a plane of O₂, and leaves it partly filled, with O)"], "other_endings": [], "bonding": "shortest distance across 1.85 Å (O–Ti, the film's atom first); contacts within 1.17 times their covalent radii and 0.7 Å of both atoms' shortest: O–Ti 4.1 per nm² at 1.85–2.18 Å, O–Ni 1.4 per nm² at 2.14 Å, Si–Ni 1.4 per nm² at 2.35 Å, Si–Sn 1.4 per nm² at 2.62 Å, Si–Ti 1.4 per nm² at 2.73 Å", "structure": {"cell_A": [[4.167, 5.893, 0.0], [-8.334, 5.893, 0.0], [0.0, 0.0, 56.0]], "symbols": "Ti Ni Sn Ti Ni Sn Ti Ni Sn Ti Ni Sn Ti Ni Sn Ti Ni Sn Ti Ni Sn Ti Ni Sn Ti Ni Sn Ti Ni Sn Ti Ni Sn Ti Ni Sn Ti Ni Sn Ti Ni Sn Ti Ni Sn Ti Ni Sn Ti Ni Sn Ti Ni Sn Ti Ni Sn Ti Ni Sn Ti Ni Sn Ti Ni Sn Ti Ni Sn Ti Ni Sn Ti Ni Sn Ti Ni Sn Ti Ni Sn Ti Ni Sn Ti Ni Sn Ti Ni Sn Ti Ni Sn Ti Ni Sn Ti Ni Sn O O Si Si O O O O Si Si O O O O Si Si O O O O Si Si O O O O Si Si O O O O Si Si O O O O Si Si O O O O Si Si O O O O Si Si O O O O Si Si O O O O Si Si O O O O Si Si O O O O Si Si O O O O Si Si O O O O Si Si O O O O Si Si O O", "substrate_atoms": 99, "positions_from_the_learned_potential_A": [[-4.17, 5.79, 7.24], [-2.08, 10.25, 7.23], [-4.17, 8.76, 6.96], [-2.08, 8.84, 9.15], [-4.17, 7.36, 9.18], [-2.08, 5.9, 9.22], [-4.17, 5.9, 11.28], [-2.08, 10.31, 11.27], [-4.17, 8.84, 11.26], [-2.08, 8.84, 13.34], [-4.17, 7.37, 13.34], [-2.08, 5.89, 13.34], [-4.17, 5.89, 15.42], [-2.08, 10.31, 15.42], [-4.17, 8.84, 15.42], [-2.08, 8.84, 17.51], [-4.17, 7.37, 17.51], [-2.08, 5.89, 17.51], [-4.17, 5.89, 19.59], [-2.08, 10.31, 19.59], [-4.17, 8.84, 19.59], [-2.08, 8.84, 21.67], [-4.17, 7.37, 21.67], [-2.08, 5.89, 21.67], [-4.16, 5.9, 23.75], [-6.25, 4.43, 23.73], [-4.16, 8.84, 23.76], [-2.04, 8.85, 25.81], [-4.15, 7.4, 25.88], [-2.08, 5.88, 25.77], [-4.19, 5.72, 27.75], [-6.19, 4.44, 27.73], [-4.1, 8.98, 27.97], [-4.17, 11.68, 7.24], [2.08, 4.35, 7.23], [0.0, 2.87, 6.96], [-6.25, 8.84, 9.15], [0.0, 1.46, 9.18], [-6.25, 5.9, 9.22], [0.0, 0.0, 11.28], [2.08, 4.42, 11.27], [-0.0, 2.95, 11.26], [2.08, 2.95, 13.34], [0.0, 1.47, 13.34], [-6.25, 5.89, 13.34], [0.0, 0.0, 15.42], [2.08, 4.42, 15.42], [0.0, 2.95, 15.42], [2.08, 2.95, 17.51], [0.0, 1.47, 17.51], [-6.25, 5.89, 17.51], [0.0, 0.0, 19.59], [2.08, 4.42, 19.59], [0.0, 2.95, 19.59], [2.08, 2.95, 21.67], [0.0, 1.47, 21.67], [-6.25, 5.89, 21.67], [4.14, 5.9, 23.75], [2.09, 4.42, 23.78], [0.01, 2.94, 23.78], [-6.16, 8.88, 25.87], [-0.01, 1.45, 25.84], [-6.27, 5.96, 25.75], [-8.21, 5.94, 27.99], [2.0, 4.63, 28.13], [-0.01, 3.1, 27.67], [0.0, 5.79, 7.24], [-2.08, 4.35, 7.23], [0.0, 8.76, 6.96], [-2.08, 2.94, 9.15], [0.0, 7.36, 9.18], [2.08, 5.9, 9.22], [0.0, 5.9, 11.28], [-2.08, 4.42, 11.27], [-4.17, 2.95, 11.26], [-2.08, 2.95, 13.34], [-0.0, 7.37, 13.34], [2.08, 5.89, 13.34], [0.0, 5.89, 15.42], [-2.08, 4.42, 15.42], [-4.17, 2.95, 15.42], [-2.08, 2.95, 17.51], [-0.0, 7.37, 17.51], [2.08, 5.89, 17.51], [0.0, 5.89, 19.59], [-2.08, 4.42, 19.59], [-4.17, 2.95, 19.59], [-2.08, 2.95, 21.67], [-0.0, 7.37, 21.67], [2.08, 5.89, 21.67], [0.02, 5.88, 23.74], [-2.09, 4.4, 23.72], [-0.02, 8.84, 23.72], [-2.19, 2.89, 25.79], [-0.03, 7.32, 25.8], [2.08, 5.88, 25.9], [-0.07, 5.9, 27.97], [-2.22, 4.27, 27.7], [-0.11, 8.66, 28.03], [-2.53, 8.35, 49.04], [-2.88, 2.17, 48.27], [1.74, 6.44, 47.95], [-3.5, 3.31, 47.41], [-4.99, 3.77, 47.38], [-2.51, 4.18, 46.54], [0.94, 6.28, 46.51], [-2.95, 6.68, 45.75], [-2.38, 5.25, 45.29], [-3.43, 8.17, 45.32], [-0.83, 5.24, 44.88], [-2.53, 8.59, 44.05], [-3.29, 4.7, 44.08], [-2.91, 2.24, 43.27], [-2.38, 9.62, 42.82], [-3.44, 3.7, 42.81], [-4.99, 3.72, 42.35], [-2.52, 4.17, 41.58], [0.87, 6.2, 41.58], [-2.91, 6.66, 40.8], [-2.38, 5.2, 40.34], [0.73, 5.17, 40.34], [-0.83, 5.19, 39.88], [-2.52, 8.59, 39.11], [-3.3, 4.72, 39.11], [-2.91, 2.24, 38.33], [-2.38, 9.62, 37.87], [-3.44, 3.7, 37.87], [-4.99, 3.72, 37.41], [-2.52, 4.17, 36.64], [0.87, 6.2, 36.64], [-2.91, 6.66, 35.86], [-2.38, 5.2, 35.4], [0.73, 5.17, 35.4], [-0.83, 5.18, 34.95], [-2.57, 8.51, 34.08], [-3.25, 4.63, 34.15], [1.01, 8.11, 32.94], [-2.51, 9.65, 32.94], [-3.54, 3.79, 32.81], [-5.12, 3.94, 32.47], [-2.61, 4.45, 31.62], [1.2, 5.84, 31.53], [-2.47, 7.08, 30.97], [-2.16, 5.55, 30.54], [1.07, 4.85, 30.26], [-0.62, 5.34, 29.97], [-3.03, 5.4, 29.18], [1.64, 5.41, 49.04], [-7.05, 5.11, 48.27], [-2.43, 9.39, 47.95], [-7.67, 6.26, 47.41], [-0.82, 0.82, 47.38], [-6.68, 7.12, 46.54], [-3.23, 9.23, 46.51], [1.22, 3.73, 45.75], [-6.55, 8.19, 45.29], [0.74, 5.22, 45.32], [-5.0, 8.19, 44.88], [1.64, 5.64, 44.05], [0.88, 1.75, 44.08], [-7.08, 5.18, 43.27], [1.79, 6.67, 42.82], [-7.61, 6.64, 42.81], [-0.83, 0.77, 42.35], [-6.69, 7.12, 41.58], [-3.3, 9.14, 41.58], [1.25, 3.71, 40.8], [-6.55, 8.14, 40.34], [-3.44, 8.12, 40.34], [-4.99, 8.14, 39.88], [1.65, 5.65, 39.11], [0.87, 1.78, 39.11], [-7.08, 5.18, 38.33], [1.79, 6.67, 37.87], [-7.61, 6.64, 37.87], [-0.83, 0.77, 37.41], [-6.69, 7.12, 36.64], [-3.3, 9.14, 36.64], [1.25, 3.71, 35.86], [-6.55, 8.14, 35.4], [-3.44, 8.12, 35.4], [-5.0, 8.13, 34.94], [1.55, 5.75, 34.14], [0.85, 1.77, 34.2], [-3.2, 10.95, 33.64], [1.71, 6.65, 32.82], [-7.74, 6.54, 33.11], [-0.88, 0.92, 32.57], [-6.79, 6.74, 31.84], [-3.42, 9.34, 31.61], [1.11, 3.3, 30.85], [-6.67, 7.69, 30.58], [-3.55, 8.22, 30.44], [-5.06, 7.57, 30.36], [0.78, 1.15, 29.35]], "relaxed_positions_A": [[-4.17, 5.79, 7.24], [-2.08, 10.25, 7.23], [-4.17, 8.76, 6.96], [-2.08, 8.84, 9.15], [-4.17, 7.36, 9.18], [-2.08, 5.9, 9.22], [-4.17, 5.9, 11.28], [-2.08, 10.31, 11.27], [-4.17, 8.84, 11.26], [-2.08, 8.84, 13.34], [-4.17, 7.37, 13.34], [-2.08, 5.89, 13.34], [-4.17, 5.89, 15.42], [-2.08, 10.31, 15.42], [-4.17, 8.84, 15.42], [-2.08, 8.84, 17.51], [-4.17, 7.37, 17.51], [-2.08, 5.89, 17.51], [-4.17, 5.89, 19.59], [-2.08, 10.31, 19.59], [-4.17, 8.84, 19.59], [-2.08, 8.84, 21.67], [-4.17, 7.37, 21.67], [-2.08, 5.89, 21.67], [-4.15, 5.89, 23.75], [-6.24, 4.43, 23.74], [-4.15, 8.84, 23.76], [-2.05, 8.88, 25.85], [-4.13, 7.4, 25.89], [-2.05, 5.89, 25.76], [-4.13, 5.66, 27.69], [-6.19, 4.45, 27.71], [-4.1, 8.93, 28.02], [-4.17, 11.68, 7.24], [2.08, 4.35, 7.23], [0.0, 2.87, 6.96], [-6.25, 8.84, 9.15], [0.0, 1.46, 9.18], [-6.25, 5.9, 9.22], [0.0, 0.0, 11.28], [2.08, 4.42, 11.27], [-0.0, 2.95, 11.26], [2.08, 2.95, 13.34], [0.0, 1.47, 13.34], [-6.25, 5.89, 13.34], [0.0, 0.0, 15.42], [2.08, 4.42, 15.42], [0.0, 2.95, 15.42], [2.08, 2.95, 17.51], [0.0, 1.47, 17.51], [-6.25, 5.89, 17.51], [0.0, 0.0, 19.59], [2.08, 4.42, 19.59], [0.0, 2.95, 19.59], [2.08, 2.95, 21.67], [0.0, 1.47, 21.67], [-6.25, 5.89, 21.67], [4.15, 5.89, 23.75], [2.1, 4.42, 23.78], [0.02, 2.94, 23.78], [-6.15, 8.88, 25.9], [0.01, 1.45, 25.85], [-6.25, 5.98, 25.75], [-8.23, 5.93, 27.94], [1.99, 4.62, 28.12], [0.02, 3.06, 27.72], [0.0, 5.79, 7.24], [-2.08, 4.35, 7.23], [0.0, 8.76, 6.96], [-2.08, 2.94, 9.15], [0.0, 7.36, 9.18], [2.08, 5.9, 9.22], [0.0, 5.9, 11.28], [-2.08, 4.42, 11.27], [-4.17, 2.95, 11.26], [-2.08, 2.95, 13.34], [0.0, 7.37, 13.34], [2.08, 5.89, 13.34], [0.0, 5.89, 15.42], [-2.08, 4.42, 15.42], [-4.17, 2.95, 15.42], [-2.08, 2.95, 17.51], [0.0, 7.37, 17.51], [2.08, 5.89, 17.51], [0.0, 5.89, 19.59], [-2.08, 4.42, 19.59], [-4.17, 2.95, 19.59], [-2.08, 2.95, 21.67], [0.0, 7.37, 21.67], [2.08, 5.89, 21.67], [0.02, 5.88, 23.74], [-2.09, 4.4, 23.72], [-0.01, 8.83, 23.74], [-2.16, 2.91, 25.81], [-0.01, 7.33, 25.8], [2.08, 5.89, 25.9], [-0.06, 5.88, 27.97], [-2.15, 4.26, 27.69], [-0.07, 8.65, 28.03], [-2.53, 8.35, 49.05], [-2.88, 2.16, 48.27], [1.74, 6.44, 47.95], [-3.5, 3.3, 47.41], [-4.99, 3.76, 47.38], [-2.51, 4.17, 46.54], [0.94, 6.28, 46.51], [-2.95, 6.67, 45.76], [-2.38, 5.24, 45.29], [-3.43, 8.16, 45.32], [-0.83, 5.24, 44.89], [-2.53, 8.59, 44.05], [-3.29, 4.7, 44.08], [-2.91, 2.23, 43.28], [-2.38, 9.61, 42.82], [-3.44, 3.69, 42.82], [-4.99, 3.71, 42.36], [-2.52, 4.17, 41.58], [0.87, 6.19, 41.58], [-2.91, 6.65, 40.81], [-2.38, 5.19, 40.35], [0.73, 5.17, 40.35], [-0.83, 5.18, 39.89], [-2.52, 8.59, 39.11], [-3.3, 4.72, 39.11], [-2.91, 2.23, 38.33], [-2.38, 9.61, 37.88], [-3.44, 3.69, 37.88], [-4.99, 3.71, 37.42], [-2.52, 4.17, 36.64], [0.87, 6.19, 36.64], [-2.91, 6.65, 35.86], [-2.38, 5.19, 35.4], [0.73, 5.17, 35.4], [-0.83, 5.17, 34.97], [-2.57, 8.52, 34.09], [-3.25, 4.61, 34.17], [0.92, 8.1, 32.93], [-2.53, 9.68, 32.96], [-3.57, 3.8, 32.82], [-5.15, 4.0, 32.51], [-2.63, 4.44, 31.64], [1.22, 5.82, 31.53], [-2.51, 7.07, 31.03], [-2.21, 5.55, 30.55], [1.02, 4.83, 30.25], [-0.65, 5.35, 30.0], [-3.1, 5.43, 29.21], [1.64, 5.4, 49.05], [-7.05, 5.11, 48.27], [-2.43, 9.39, 47.95], [-7.67, 6.25, 47.41], [-0.82, 0.82, 47.38], [-6.68, 7.12, 46.54], [-3.23, 9.23, 46.51], [1.22, 3.73, 45.76], [-6.55, 8.19, 45.29], [0.74, 5.22, 45.32], [-5.0, 8.18, 44.89], [1.64, 5.64, 44.05], [0.88, 1.75, 44.08], [-7.08, 5.18, 43.28], [1.79, 6.67, 42.82], [-7.61, 6.64, 42.82], [-0.83, 0.76, 42.36], [-6.69, 7.11, 41.58], [-3.3, 9.14, 41.58], [1.25, 3.7, 40.81], [-6.54, 8.14, 40.35], [-3.44, 8.11, 40.35], [-4.99, 8.13, 39.89], [1.65, 5.64, 39.11], [0.87, 1.77, 39.11], [-7.08, 5.18, 38.33], [1.79, 6.67, 37.88], [-7.61, 6.64, 37.88], [-0.83, 0.76, 37.42], [-6.69, 7.11, 36.64], [-3.3, 9.14, 36.64], [1.25, 3.7, 35.86], [-6.54, 8.14, 35.4], [-3.44, 8.11, 35.4], [-4.99, 8.13, 34.96], [1.52, 5.74, 34.13], [0.9, 1.78, 34.18], [-3.25, 10.96, 33.66], [1.67, 6.66, 32.81], [-7.78, 6.54, 33.1], [-0.93, 1.0, 32.65], [-6.92, 6.66, 31.77], [-3.42, 9.35, 31.63], [1.04, 3.29, 30.88], [-6.73, 7.69, 30.57], [-3.6, 8.2, 30.48], [-5.12, 7.62, 30.48], [0.77, 1.18, 29.29]], "largest_force_eV_per_A": 0.046}, "notes_on_the_results": {"warnings": ["Alone, the slab of TiNiSn has states deep in its gap, as a face that isn't fully reconstructed does. Its bare levels, the dipole and the work may therefore be far from a real surface's, and so may the line-up where the crystals hardly bond.", "Alone, the slab of SiO₂ has states deep in its gap, as a face that isn't fully reconstructed does. Its bare levels, the dipole and the work may therefore be far from a real surface's, and so may the line-up where the crystals hardly bond.", "Alone, the slab of SiO₂ has rearranged, moving an atom of O by 2.1 Å. Its bare levels are that slab's, and the work is measured against it.", "The joined cell is the search's own, and wasn't started again from the lower bare film, so it may not be the lowest. A lower one would have a higher work, and could have another line-up and dipole.", "The comparison with measurements had each search's own bare slabs and joined cell, so it doesn't test a work that is found this way."]}, "run_times": ["structure search with the learned potential PET-MAD and D3 (195 atoms): 590 s on 16 vCPUs (AMD EPYC).", "r²SCAN+rVV10 potentials and edges of a bulk crystal in our DFT code, 2 runs (3 to 6 atoms): 6 to 7 s each on 16 vCPUs (AMD EPYC).", "HSE06 band edges of a bulk crystal in our DFT code, 2 runs (3 to 6 atoms): 8 to 9 s each on 16 vCPUs (AMD EPYC, Intel Xeon).", "r²SCAN+rVV10 relaxation of a slab in our DFT code, 3 runs (96 to 195 atoms): 198 to 506 s each on 16 vCPUs (AMD EPYC, Intel Xeon).", "r²SCAN+rVV10 single point of a slab in our DFT code, 3 runs (96 to 195 atoms): 41 to 339 s each on 16 vCPUs (AMD EPYC).", "r²SCAN+rVV10 relaxation of the film that starts from the table's slab in our DFT code (96 atoms): 73 s on 16 vCPUs (Intel Xeon).", "r²SCAN+rVV10 single point of the film that starts from the table's slab in our DFT code (96 atoms): 68 s on 16 vCPUs (Intel Xeon).", "HSE06 band edges of TiNiSn, at listed points and over the zone, in our DFT code (3 atoms): 10 s on 16 vCPUs (AMD EPYC).", "HSE06 band edges of SiO₂, at listed points and over the zone, in our DFT code (6 atoms): 9 s on 16 vCPUs (AMD EPYC)."]}